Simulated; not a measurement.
{"series": "Local modes of P on a site of Si paired with another defect, in 3C-SiC", "what_changes": "the partner, with the pair's charge", "about": "These values are gathered from the members' own records, and the series may have further members that aren't given here. A pair of members is compared in the methods that have both. The methods disagree on it if two put it in opposite orders, each by more than any stated margin, and it's otherwise too close to tell if one is within that margin. Signs are counted likewise. A percentage is null where the mean size is within the margin. Agreement between methods doesn't show that they're right.", "quantities": [{"quantity": "the harmonic wavenumber of the highest local vibrational mode of the defect's light atoms and their neighbours, in cm⁻¹", "methods_and_checks": ["Plane-wave PAW DFT in VASP, by finite displacements, in cells of 64 to 224 sites. Each method relaxes the defect itself, on one fixed lattice. A mode counts as local only outside the host's phonon bands, so a defect with none may still vibrate faster than one whose mode lies in a gap between them. Another method's value is for the mode that is highest in r²SCAN, though it may not be that method's own highest. It's r²SCAN's value times their ratio, which may be from a smaller cell or fewer k-points. A small v is a vacancy. For modes of heavier atoms, r²SCAN passed a check against 45 measured lines in semiconductors, with none in an oxide. It found no mode for one. Its harmonic values of the rest were 2.0% off on average and 9% at worst, and its changes between defects in one host were 8% off, with the right sign in 269 of the 270 that were over 3%. HSE06 was about 2% off, and PBEsol and RPBE 3 to 4% too low."], "members": [{"member": "P_Si–v_C(+2)", "note": "In r²SCAN no such mode was found."}, {"member": "P_Si–v_Si(-1)", "note": "In r²SCAN it lies 3% above the host's phonon bands, but so near them that the longest longitudinal optical waves, which the cell lacks, may reach it. The light atom with the largest share is P (13%), which is nearest to C at 1.70 Å and C at 1.85 Å.", "r²SCAN": 992.0, "HSE06": 1003.0, "PBEsol": 979.0, "RPBE": 975.0}, {"member": "P_Si–v_Si(0)", "note": "In r²SCAN no such mode was found. Its spin is undecided."}, {"member": "C_Si–P_Si(+1)", "note": "In r²SCAN it lies in the gap between the host's phonon bands, from 644 to 743 cm⁻¹. It's mostly a motion of the atoms about the light ones.", "r²SCAN": 721.0, "HSE06": 724.0, "PBEsol": 707.0, "RPBE": 716.0}, {"member": "Al_Si–P_Si(0)", "note": "In r²SCAN no such mode was found."}], "agreement": {"margin": 10.0, "all methods": {"on_each_member's_sign": {"agree": 2, "disagree": 0}, "on_each_pair's_order": {"agree": 1, "disagree": 0}}, "HSE06 against r²SCAN": {"on_each_member's_sign": {"agree": 2, "disagree": 0}, "on_each_pair's_order": {"agree": 1, "disagree": 0}, "mean_difference": 7.0, "mean_absolute_difference_as_percent_of_the_mean_size": 0.8, "mean_absolute_difference_in_changes_between_members_as_percent_of_their_mean_size": 3.0}, "PBEsol against r²SCAN": {"on_each_member's_sign": {"agree": 2, "disagree": 0}, "on_each_pair's_order": {"agree": 1, "disagree": 0}, "mean_difference": -13.5, "mean_absolute_difference_as_percent_of_the_mean_size": 1.6, "mean_absolute_difference_in_changes_between_members_as_percent_of_their_mean_size": 0.4}, "RPBE against r²SCAN": {"on_each_member's_sign": {"agree": 2, "disagree": 0}, "on_each_pair's_order": {"agree": 1, "disagree": 0}, "mean_difference": -11.0, "mean_absolute_difference_as_percent_of_the_mean_size": 1.3, "mean_absolute_difference_in_changes_between_members_as_percent_of_their_mean_size": 4.4}}}]}